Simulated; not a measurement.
{"material": "I4/mmm SrO₂(001) on Fm-3m K₂PtCl₆(100)", "family": "junctions of semiconductors and insulators", "design": {"substrate": "K2PtCl6", "film": "SrO2", "fit": 1}, "method": "One abrupt interface between two stoichiometric slabs in vacuum, at 0 K, with the film strained to the substrate. Indices are on the axes of each space group's standard setting. Each crystal was relaxed beforehand in r²SCAN+rVV10 in VASP. The learned potential PET-MAD ranked its faces and endings, and with D3 chose the arrangement, and but for magnetic metals and some other magnets set the film's thinning and inner displacements and each slab's far face, which DFT holds as they are. r²SCAN+rVV10 in our DFT code (PAW, 480 eV, dipole correction) relaxed up to 6 Å on each side of the interface, and the same atoms of each slab alone, for up to three pairs of endings. The values are those of the pair with the highest work of separation less the cost of its two cuts, which is the potential's less what the bare slabs gain in DFT. Band edges are those of the unstrained bulk crystals in HSE06, plus any spin–orbit shift from r²SCAN in VASP, lined up by the atoms' potentials in each slab's middle, and followed to the interface along any field there.", "check_against_measurements": {"summary": "The valence offsets were compared with published measurements on 103 pairs, whatever face was measured, and the conduction offsets on 40, many of them derived from measured gaps. They were 0.91 and 0.93 eV off (root mean square). Half of the valence offsets were within 0.38 eV, but 19 missed by over 1 eV, and the worst by 3.9 eV. Sorted afterwards, those with a face that is said to be made neutral by a partly filled plane, or with a warning of a field, did no better than predicting no change, and those with a gap of over 6 eV were about 1.2 eV off. The work and the dipole are unchecked. About a fifth of the library was added after this comparison: most of its magnets, ordered alloys and semimetals, every crystal of over 24 atoms, and those with Pr, Nd or a noble gas.", "properties": {"valence offset": {"bar": "missed, with a mean error in a change of 0.92 eV, against a bar of 0.35 and 1.76 for predicting no change", "least_change_taken_as_resolved": "0.95 eV"}, "conduction offset": {"bar": "missed, with a mean error in a change of 0.70 eV, against a bar of 0.35 and 1.42 for predicting no change", "least_change_taken_as_resolved": "0.95 eV"}}}, "known_limit": "Our DFT code often warns that a k-mesh, which is shifted off Γ, lacks the crystal's symmetry. For 107 bulk crystals with that warning, the HSE06 gaps were within 0.1 eV of VASP's. Its effect on the slabs is untested.", "warnings": ["Nothing tests how far the two crystals would react in time, or whether this interface could be grown. Other faces, endings or oxygen contents can give very different values."], "caution": "Some of these results are doubtful; see the notes after them.", "substrate": {"formula": "K2PtCl6", "space_group": "Fm-3m", "lattice_lengths_A": [9.662, 9.662, 9.662], "face": "(100)", "cells_in_the_ending": 1, "outer_planes_before_relaxing": "KCl, PtCl₄ at 2.4 Å (the cut goes through a plane of K₂Cl₂, and leaves it partly filled, with KCl)", "on_the_relaxed_bare_face": "each element's outermost atom lies at a depth of 0.0 Å for Cl, 0.5 Å for K and 2.3 Å for Pt", "hse06_gap_eV": 2.92, "r2scan_rvv10_gap_without_spin_orbit_coupling_eV": 1.95, "spin_orbit_coupling_included": true, "bare_ionisation_energy_eV": 6.54, "bare_electron_affinity_eV": 3.62}, "film": {"formula": "SrO2", "space_group": "I4/mmm", "lattice_lengths_A": [3.532, 3.532, 6.64], "face": "(001)", "cells_in_the_ending": 1, "outer_planes_before_relaxing": "O, Sr at 0.7 Å, O at 1.5 Å", "on_the_relaxed_bare_face": "each element's outermost atom lies at a depth of 0.0 Å for O and 0.8 Å for Sr", "note": "The lattice lengths are the unstrained crystal's, and the bare levels the strained film's.", "hse06_gap_eV": 4.7, "r2scan_rvv10_gap_without_spin_orbit_coupling_eV": 3.46, "spin_orbit_coupling_included": true, "bare_ionisation_energy_eV": 5.89, "bare_electron_affinity_eV": 1.19}, "fit": "4 cells of SrO₂(001) on 1 of K₂PtCl₆(100), with [010] along [011], in 46.7 Å² and 108 atoms; the film is strained by −3.3% and −3.3% in the plane and +2.2% along its normal", "values": {"valence_offset_eV": 0.63, "conduction_offset_eV": 2.41, "work_of_separation_J_per_m2": 0.21, "shortest_distance_across_A": 2.93, "interface_dipole_eV": -0.02, "alignment": "staggered (type II), with the lower conduction edge in K₂PtCl₆ and the higher valence edge in SrO₂"}, "standard_errors": {}, "definitions": {"valence_offset_eV": "The film's valence edge less the substrate's.", "conduction_offset_eV": "The film's conduction edge less the substrate's.", "work_of_separation_J_per_m2": "The energy to part the interface into two relaxed slabs, with the film still strained.", "shortest_distance_across_A": "The shortest distance between an atom of the substrate and one of the film.", "interface_dipole_eV": "How far joining raises the film's levels against the substrate's, from where a common vacuum level puts them."}, "search": ["the learned potential PET-MAD, with D3's dispersion, relaxed 32 placings, and has a work of separation of 0.23 J/m² for this one", "K₂PtCl₆ ends, before relaxing and in one cell of its face, in KCl, PtCl₄ at 2.4 Å (the cut goes through a plane of K₂Cl₂, and leaves it partly filled, with KCl)", "SrO₂ ends, before relaxing and in one cell of its face, in O, Sr at 0.7 Å, O at 1.5 Å"], "other_endings": [], "bonding": "shortest distance across 2.93 Å (O–Cl, the film's atom first); contacts within 1.17 times their covalent radii and 0.7 Å of both atoms' shortest: O–K 4.3 per nm² at 3.09–3.12 Å, Sr–Cl 4.3 per nm² at 3.32–3.47 Å", "structure": {"cell_A": [[6.832, 0.0, 0.0], [0.0, 6.832, 0.0], [0.0, 0.0, 53.76]], "symbols": "K Cl Pt Cl Cl Cl Cl Cl K K Cl Pt Cl Cl Cl Cl Cl K K Cl Pt Cl Cl Cl Cl Cl K K Cl Pt Cl Cl Cl Cl Cl K O Sr O O Sr O O Sr O O Sr O O Sr O O Sr O O Sr O O Sr O O Sr O O Sr O O Sr O O Sr O O Sr O O Sr O O Sr O O Sr O O Sr O O Sr O O Sr O O Sr O O Sr O O Sr O O Sr O O Sr O", "substrate_atoms": 36, "positions_from_the_learned_potential_A": [[3.36, 6.83, 7.28], [3.39, 3.41, 6.82], [3.42, 3.41, 9.18], [1.75, 5.04, 9.23], [5.08, 1.77, 9.19], [1.77, 1.76, 9.24], [5.06, 5.06, 9.19], [3.44, 3.41, 11.5], [0.0, 3.41, 11.61], [3.42, 6.83, 11.69], [6.83, 6.83, 11.73], [0.0, 0.0, 14.06], [5.19, 1.65, 14.06], [1.65, 5.19, 14.06], [5.19, 5.19, 14.06], [1.65, 1.65, 14.06], [0.0, 0.0, 16.39], [3.42, 6.83, 16.48], [-0.0, 3.42, 16.48], [3.42, 3.42, 16.57], [3.42, 3.42, 18.9], [1.77, 5.06, 18.9], [5.06, 1.77, 18.9], [1.77, 1.77, 18.9], [5.06, 5.06, 18.9], [3.43, 3.42, 21.23], [6.81, 3.41, 21.26], [3.4, 6.83, 21.35], [6.76, 0.0, 21.45], [6.82, 0.0, 23.77], [5.17, 1.65, 23.81], [1.64, 5.19, 23.7], [5.17, 5.18, 23.81], [1.64, 1.65, 23.7], [0.09, 0.01, 26.11], [0.06, 3.42, 25.71], [1.91, 0.02, 46.94], [0.21, 1.73, 46.14], [1.91, 0.02, 45.42], [0.2, 1.74, 43.52], [5.33, 3.44, 42.76], [0.2, 1.74, 42.02], [5.33, 3.44, 40.14], [0.2, 1.74, 39.38], [5.33, 3.44, 38.63], [0.21, 1.74, 36.74], [5.33, 3.44, 35.99], [0.2, 1.74, 35.24], [5.33, 3.44, 33.35], [0.2, 1.72, 32.59], [5.32, 3.45, 31.86], [0.2, 1.7, 29.93], [5.31, 3.44, 29.36], [0.21, 1.84, 28.42], [5.33, 0.02, 46.94], [3.62, 1.73, 46.14], [5.33, 0.02, 45.42], [3.62, 1.74, 43.52], [1.91, 3.44, 42.76], [3.62, 1.74, 42.02], [1.91, 3.44, 40.14], [3.62, 1.74, 39.38], [1.91, 3.44, 38.63], [3.62, 1.74, 36.74], [1.91, 3.44, 35.99], [3.62, 1.74, 35.24], [1.91, 3.44, 33.35], [3.62, 1.72, 32.6], [1.92, 3.45, 31.86], [3.62, 1.65, 29.9], [1.94, 3.44, 29.35], [3.62, 1.78, 28.39], [1.91, 3.44, 46.94], [0.21, 5.14, 46.14], [1.91, 3.44, 45.42], [0.2, 5.16, 43.52], [5.33, 0.03, 42.76], [0.2, 5.15, 42.02], [5.33, 0.03, 40.14], [0.2, 5.15, 39.38], [5.33, 0.03, 38.63], [0.21, 5.15, 36.74], [5.33, 0.03, 35.99], [0.2, 5.15, 35.24], [5.33, 0.03, 33.35], [0.2, 5.17, 32.59], [5.32, 0.03, 31.85], [0.21, 5.17, 29.93], [5.34, 0.02, 28.96], [0.2, 5.04, 28.43], [5.33, 3.44, 46.94], [3.62, 5.14, 46.14], [5.33, 3.44, 45.42], [3.62, 5.16, 43.52], [1.91, 0.03, 42.76], [3.62, 5.15, 42.02], [1.91, 0.03, 40.14], [3.62, 5.15, 39.38], [1.91, 0.03, 38.63], [3.62, 5.15, 36.74], [1.91, 0.03, 35.99], [3.62, 5.15, 35.24], [1.91, 0.03, 33.35], [3.62, 5.17, 32.6], [1.91, 0.03, 31.85], [3.62, 5.22, 29.9], [1.9, 0.02, 28.99], [3.62, 5.09, 28.39]], "relaxed_positions_A": [[3.36, 6.83, 7.28], [3.39, 3.41, 6.82], [3.42, 3.41, 9.18], [1.75, 5.04, 9.23], [5.08, 1.77, 9.19], [1.77, 1.76, 9.24], [5.06, 5.06, 9.19], [3.44, 3.41, 11.5], [0.0, 3.41, 11.61], [3.42, 6.83, 11.69], [6.83, 6.83, 11.73], [0.0, 0.0, 14.06], [5.19, 1.65, 14.06], [1.65, 5.19, 14.06], [5.19, 5.19, 14.06], [1.65, 1.65, 14.06], [0.0, 0.0, 16.39], [3.42, 6.83, 16.48], [0.0, 3.42, 16.48], [3.42, 3.42, 16.57], [3.42, 3.42, 18.9], [1.77, 5.06, 18.9], [5.06, 1.77, 18.9], [1.77, 1.77, 18.9], [5.06, 5.06, 18.9], [3.42, 3.42, 21.22], [6.82, 3.42, 21.3], [3.41, 6.83, 21.36], [6.78, 0.0, 21.43], [6.83, 0.0, 23.75], [5.19, 1.65, 23.77], [1.65, 5.18, 23.69], [5.19, 5.18, 23.78], [1.65, 1.65, 23.69], [0.07, 0.0, 26.08], [0.07, 3.42, 25.76], [1.91, 0.02, 46.9], [0.2, 1.72, 46.1], [1.91, 0.02, 45.39], [0.2, 1.73, 43.48], [5.32, 3.44, 42.73], [0.2, 1.73, 41.98], [5.32, 3.44, 40.1], [0.2, 1.73, 39.34], [5.32, 3.44, 38.59], [0.2, 1.73, 36.7], [5.32, 3.44, 35.95], [0.2, 1.73, 35.2], [5.32, 3.44, 33.31], [0.2, 1.72, 32.56], [5.32, 3.44, 31.82], [0.2, 1.71, 29.9], [5.3, 3.44, 29.35], [0.2, 1.82, 28.41], [5.33, 0.02, 46.9], [3.62, 1.72, 46.1], [5.33, 0.02, 45.39], [3.61, 1.73, 43.48], [1.91, 3.44, 42.73], [3.62, 1.73, 41.98], [1.91, 3.44, 40.1], [3.62, 1.73, 39.34], [1.91, 3.44, 38.59], [3.62, 1.73, 36.7], [1.91, 3.44, 35.95], [3.62, 1.73, 35.2], [1.91, 3.44, 33.31], [3.62, 1.72, 32.56], [1.91, 3.44, 31.82], [3.62, 1.66, 29.9], [1.93, 3.44, 29.33], [3.62, 1.78, 28.4], [1.91, 3.43, 46.9], [0.2, 5.14, 46.1], [1.91, 3.43, 45.39], [0.2, 5.15, 43.48], [5.32, 0.02, 42.73], [0.2, 5.15, 41.98], [5.32, 0.02, 40.1], [0.2, 5.15, 39.34], [5.32, 0.02, 38.59], [0.2, 5.15, 36.7], [5.32, 0.02, 35.95], [0.2, 5.15, 35.2], [5.32, 0.02, 33.31], [0.2, 5.16, 32.56], [5.33, 0.02, 31.81], [0.2, 5.17, 29.91], [5.33, 0.02, 29.01], [0.2, 5.05, 28.41], [5.33, 3.43, 46.9], [3.62, 5.14, 46.1], [5.33, 3.43, 45.39], [3.61, 5.15, 43.48], [1.91, 0.02, 42.73], [3.62, 5.15, 41.98], [1.91, 0.02, 40.1], [3.62, 5.15, 39.34], [1.91, 0.02, 38.59], [3.62, 5.15, 36.7], [1.91, 0.02, 35.95], [3.62, 5.15, 35.2], [1.91, 0.02, 33.31], [3.62, 5.16, 32.56], [1.91, 0.02, 31.81], [3.62, 5.22, 29.9], [1.9, 0.02, 29.03], [3.62, 5.1, 28.4]], "largest_force_eV_per_A": 0.018}, "notes_on_the_results": {"warnings": ["K₂PtCl₆'s bare levels, and so the dipole, are those of its partly filled plane, and may be far from a real surface's. So may the line-up, where the crystals hardly bond.", "In the slab of SrO₂, the elements' potentials have shifted from the bulk's by amounts that differ by 0.45 eV, and their mean places its edges."]}, "run_times": ["structure search with the learned potential PET-MAD and D3 (108 atoms): 176 s on 16 vCPUs (Intel Xeon).", "r²SCAN+rVV10 potentials and edges of a bulk crystal in our DFT code, 2 runs (3 to 9 atoms): 7 to 11 s each on 16 vCPUs (AMD EPYC, Intel Xeon).", "HSE06 band edges of a bulk crystal in our DFT code, 2 runs (3 to 9 atoms): 8 to 14 s each on 16 vCPUs (AMD EPYC, Intel Xeon).", "r²SCAN+rVV10 relaxation of a slab in our DFT code, 3 runs (36 to 108 atoms): 26 to 124 s each on 16 vCPUs (Intel Xeon).", "r²SCAN+rVV10 single point of a slab in our DFT code, 3 runs (36 to 108 atoms): 39 to 351 s each on 16 vCPUs (Intel Xeon)."]}